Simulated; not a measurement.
{"material": "Imma NiFe₂O₄(100) [spinel (110)] on P-43m Cu₃TaSe₄(110)", "family": "junctions of semiconductors and insulators", "design": {"substrate": "Cu3TaSe4", "film": "NiFe2O4", "fit": 1}, "method": "One abrupt interface between two stoichiometric slabs in vacuum, at 0 K, with the film strained to the substrate. Indices are on the axes of each space group's standard setting. Each crystal was relaxed beforehand in r²SCAN+rVV10 in VASP. The learned potential PET-MAD ranked its faces and endings, and with D3 chose the arrangement, and but for magnetic metals and some other magnets set the film's thinning and inner displacements and each slab's far face, which DFT holds as they are. r²SCAN+rVV10 in our DFT code (PAW, 480 eV, dipole correction) relaxed up to 6 Å on each side of the interface, and the same atoms of each slab alone, for up to three pairs of endings. The values are those of the pair with the highest work of separation less the cost of its two cuts, which is the potential's less what the bare slabs gain in DFT. Band edges are those of the unstrained bulk crystals in HSE06, plus any spin–orbit shift from r²SCAN in VASP, lined up by the atoms' potentials in each slab's middle, and followed to the interface along any field there.", "check_against_measurements": {"summary": "The valence offsets were compared with published measurements on 103 pairs, whatever face was measured, and the conduction offsets on 40, many of them derived from measured gaps. They were 0.91 and 0.93 eV off (root mean square). Half of the valence offsets were within 0.38 eV, but 19 missed by over 1 eV, and the worst by 3.9 eV. Sorted afterwards, those with a face that is said to be made neutral by a partly filled plane, or with a warning of a field, did no better than predicting no change, and those with a gap of over 6 eV were about 1.2 eV off. The work and the dipole are unchecked. About a fifth of the library was added after this comparison: most of its magnets, ordered alloys and semimetals, every crystal of over 24 atoms, and those with Pr, Nd or a noble gas.", "properties": {"valence offset": {"bar": "missed, with a mean error in a change of 0.92 eV, against a bar of 0.35 and 1.76 for predicting no change", "least_change_taken_as_resolved": "0.95 eV"}, "conduction offset": {"bar": "missed, with a mean error in a change of 0.70 eV, against a bar of 0.35 and 1.42 for predicting no change", "least_change_taken_as_resolved": "0.95 eV"}}}, "warnings": ["HSE06 can miss a magnet's gap by over 1 eV. It makes those of iron(III)'s and chromium(III)'s oxides too wide, and those of manganese(II)'s compounds too narrow.", "NiFe₂O₄ is an ordered cell, which stands for a crystal whose mixed atoms are usually disordered.", "Nothing tests how far the two crystals would react in time, or whether this interface could be grown. Other faces, endings or oxygen contents can give very different values."], "caution": "Some of these results are doubtful; see the notes after them.", "substrate": {"formula": "Cu3TaSe4", "space_group": "P-43m", "lattice_lengths_A": [5.619, 5.619, 5.619], "face": "(110)", "cells_in_the_ending": 1, "outer_planes_before_relaxing": "CuSe, CuTaSe₂ at 2.0 Å (the cut goes through a plane of Cu₂Se₂, and leaves it partly filled, with CuSe)", "on_the_relaxed_bare_face": "each element's outermost atom lies at a depth of 0.0 Å for Se, 0.4 Å for Cu and 2.0 Å for Ta", "hse06_gap_eV": 2.39, "r2scan_rvv10_gap_without_spin_orbit_coupling_eV": 1.74, "spin_orbit_coupling_included": true, "bare_ionisation_energy_eV": 5.32, "bare_electron_affinity_eV": 2.92}, "film": {"formula": "NiFe2O4", "space_group": "Imma", "lattice_lengths_A": [5.864, 5.865, 8.24], "face": "(100)", "cells_in_the_ending": 1, "outer_planes_before_relaxing": "FeO₂, Ni₂Fe₂O₄ at 1.5 Å, Fe₂O₄ at 3.0 Å (the cut goes through a plane of Fe₂O₄, and leaves it partly filled, with FeO₂)", "on_the_relaxed_bare_face": "each element's outermost atom lies at a depth of 0.0 Å for O, 0.2 Å for Fe and 1.6 Å for Ni", "note": "The lattice lengths are the unstrained crystal's, and the bare levels the strained film's.", "hse06_gap_eV": 2.51, "r2scan_rvv10_gap_without_spin_orbit_coupling_eV": 0.65, "spin_orbit_coupling_included": false, "bare_ionisation_energy_eV": 6.93, "bare_electron_affinity_eV": 4.41}, "fit": "1 cell of NiFe₂O₄(100) on 1 of Cu₃TaSe₄(110), with [010] along [001], in 44.7 Å² and 152 atoms; the film is strained by −3.6% and −4.2% in the plane and +3.5% along its normal", "values": {"valence_offset_eV": -1.06, "conduction_offset_eV": -0.94, "work_of_separation_J_per_m2": 1.26, "shortest_distance_across_A": 1.92, "interface_dipole_eV": 0.55, "alignment": "staggered (type II), with the lower conduction edge in NiFe₂O₄ and the higher valence edge in Cu₃TaSe₄"}, "standard_errors": {}, "definitions": {"valence_offset_eV": "The film's valence edge less the substrate's.", "conduction_offset_eV": "The film's conduction edge less the substrate's.", "work_of_separation_J_per_m2": "The energy to part the interface into two relaxed slabs, with the film still strained.", "shortest_distance_across_A": "The shortest distance between an atom of the substrate and one of the film.", "interface_dipole_eV": "How far joining raises the film's levels against the substrate's, from where a common vacuum level puts them."}, "search": ["the learned potential PET-MAD, with D3's dispersion, relaxed 32 placings, and has a work of separation of 1.22 J/m² for this one", "Cu₃TaSe₄ ends, before relaxing and in one cell of its face, in CuSe, CuTaSe₂ at 2.0 Å (the cut goes through a plane of Cu₂Se₂, and leaves it partly filled, with CuSe)", "NiFe₂O₄ ends, before relaxing and in one cell of its face, in FeO₂, Ni₂Fe₂O₄ at 1.5 Å, Fe₂O₄ at 3.0 Å (the cut goes through a plane of Fe₂O₄, and leaves it partly filled, with FeO₂)", "NiFe₂O₄'s indices are on its ordered cell's axes, and its (100) is the (110) face of its parent spinel", "the potential has no spin, and was given Mg in place of Ni and Ga in place of Fe"], "other_endings": [], "bonding": "shortest distance across 1.92 Å (O–Cu, the film's atom first); contacts within 1.17 times their covalent radii and 0.7 Å of both atoms' shortest: O–Cu 2.2 per nm² at 1.92 Å, O–Ta 2.2 per nm² at 2.17 Å, Fe–Se 4.5 per nm² at 2.52–2.57 Å", "magnetism": ["bulk NiFe₂O₄ is ferrimagnetic, with 1.5 µB on Ni, 4.0 µB on Fe and 3.8 µB on Fe (opposed) and 2.0 µB for each formula unit, which came lowest from 7 collinear starts in VASP's r²SCAN before it was relaxed, by 57 meV for each magnetic atom; longer and non-collinear orders weren't tried, and the real crystal's may differ", "in our DFT code's spheres, which differ from VASP's, its magnetic atoms nearest the interface have 3.6 µB on Fe, against 3.4 µB on Fe at the bare face; inside the slab they have 3.5 to 3.7 µB on Fe and 1.5 µB on Ni", "with spins started as in the bulk, the joined cell has 32.0 µB, and its parts 32.0"], "moments_of_the_structures_atoms_bohr_magnetons": [-0.0, 0.0, 0.0, 0.0, 0.0, 0.0, 0.0, 0.0, 0.0, 0.0, 0.0, 0.0, 0.0, -0.0, 0.0, 0.0, 0.0, 0.0, 0.0, 0.0, -0.0, 0.0, 0.0, 0.0, 0.0, 0.0, 0.0, 0.0, 0.0, 0.0, 0.0, 0.0, 0.01, 0.0, 0.0, -0.0, 0.0, 0.05, 0.03, -0.03, 0.06, 3.32, 0.26, 1.52, 1.52, -3.2, -3.43, 0.02, 0.06, 0.02, 0.06, 0.06, 0.13, 3.63, 3.67, -0.01, 0.12, 1.52, 1.52, -3.46, -3.48, 0.1, 0.04, 0.1, 0.04, 0.06, 0.07, 3.69, 3.68, 0.07, 0.06, 1.53, 1.53, -3.47, -3.47, 0.07, 0.08, 0.07, 0.08, 0.06, 0.07, 3.69, 3.69, 0.06, 0.07, 1.53, 1.53, -3.47, -3.47, 0.08, 0.08, 0.08, 0.08, 0.07, 0.07, 3.69, 3.69, 0.07, 0.07, 1.53, 1.53, -3.47, -3.47, 0.08, 0.08, 0.08, 0.08, 0.07, 0.06, 3.69, 3.69, 0.07, 0.06, 1.53, 1.53, -3.47, -3.47, 0.08, 0.08, 0.08, 0.08, 0.07, 0.08, 3.69, 3.7, 0.06, 0.07, 1.52, 1.53, -3.46, -3.47, 0.09, 0.04, 0.1, 0.04, 0.1, 0.02, 3.71, 3.66, 0.15, 0.05, 1.46, 1.49, -3.38, -3.4, -0.0, 0.06, 0.01, 0.11, 0.24, 3.55, 0.05], "structure": {"cell_A": [[5.619, 0.0, 0.0], [0.0, 7.947, 0.0], [0.0, 0.0, 57.6]], "symbols": "Se Cu Cu Ta Se Se Se Cu Cu Se Cu Ta Se Se Se Cu Cu Se Cu Ta Se Se Se Cu Cu Se Cu Ta Se Se Se Cu Cu Se Cu Ta Se Se Cu Se O Fe O Ni Ni Fe Fe O O O O O O Fe Fe O O Ni Ni Fe Fe O O O O O O Fe Fe O O Ni Ni Fe Fe O O O O O O Fe Fe O O Ni Ni Fe Fe O O O O O O Fe Fe O O Ni Ni Fe Fe O O O O O O Fe Fe O O Ni Ni Fe Fe O O O O O O Fe Fe O O Ni Ni Fe Fe O O O O O O Fe Fe O O Ni Ni Fe Fe O O O O O Fe O", "substrate_atoms": 40, "positions_from_the_learned_potential_A": [[4.29, 4.2, 6.52], [3.06, 6.09, 7.01], [0.01, 4.0, 8.54], [2.81, 3.97, 8.48], [1.39, 6.02, 8.63], [1.41, 2.01, 8.47], [4.22, 0.0, 10.51], [2.75, 1.96, 10.49], [2.86, 5.93, 10.56], [4.2, 3.93, 10.5], [0.0, 0.0, 12.5], [2.81, 0.0, 12.5], [1.4, 2.0, 12.5], [1.4, 5.95, 12.5], [4.22, 3.97, 14.48], [2.81, 5.96, 14.49], [2.81, 1.99, 14.49], [4.22, 0.0, 14.5], [0.0, 3.97, 16.48], [2.81, 3.97, 16.48], [1.4, 5.97, 16.48], [1.4, 1.98, 16.48], [4.22, 0.0, 18.45], [2.81, 1.99, 18.46], [2.81, 5.96, 18.46], [4.22, 3.97, 18.47], [0.0, 0.0, 20.45], [2.81, 0.0, 20.45], [1.4, 2.0, 20.45], [1.4, 5.95, 20.45], [4.08, 3.91, 22.46], [2.85, 5.92, 22.39], [2.78, 1.95, 22.48], [4.23, 7.93, 22.44], [5.61, 3.91, 24.2], [2.73, 4.05, 24.63], [1.32, 5.99, 24.18], [1.32, 1.94, 24.36], [2.74, 6.44, 25.97], [4.6, 4.59, 26.2], [4.68, 7.76, 51.08], [4.67, 6.02, 50.83], [4.67, 4.24, 50.95], [0.36, 3.79, 49.49], [3.36, 3.8, 49.5], [1.86, 6.83, 49.09], [4.67, 0.82, 49.53], [0.52, 1.88, 49.41], [0.42, 5.86, 49.42], [3.2, 1.88, 49.41], [3.3, 5.86, 49.43], [1.86, 3.87, 48.1], [4.67, 3.99, 47.98], [1.86, 1.93, 48.06], [4.67, 5.86, 47.87], [1.86, 0.03, 47.77], [4.67, 7.74, 47.9], [3.29, 7.91, 46.42], [0.44, 7.91, 46.42], [4.67, 3.01, 46.41], [1.86, 4.72, 46.44], [3.33, 5.87, 46.42], [3.16, 1.96, 46.43], [0.39, 5.87, 46.42], [0.56, 1.96, 46.43], [4.67, 7.77, 45.0], [1.86, 0.04, 45.0], [4.67, 5.89, 44.92], [1.86, 1.92, 44.92], [4.67, 4.02, 44.83], [1.86, 3.8, 44.83], [0.46, 3.91, 43.4], [3.27, 3.91, 43.4], [1.86, 7.07, 43.4], [4.67, 0.74, 43.4], [0.52, 1.88, 43.4], [0.4, 5.93, 43.4], [3.21, 1.88, 43.4], [3.33, 5.93, 43.4], [1.86, 3.8, 41.97], [4.67, 4.02, 41.97], [1.86, 1.92, 41.88], [4.67, 5.89, 41.88], [1.86, 0.04, 41.8], [4.67, 7.77, 41.79], [3.27, 7.88, 40.37], [0.46, 7.88, 40.37], [4.67, 3.1, 40.37], [1.86, 4.72, 40.37], [3.33, 5.85, 40.37], [3.21, 1.96, 40.37], [0.4, 5.85, 40.37], [0.52, 1.96, 40.37], [4.67, 7.77, 38.94], [1.86, 0.04, 38.94], [4.67, 5.89, 38.85], [1.86, 1.92, 38.85], [4.67, 4.02, 38.76], [1.86, 3.8, 38.76], [0.46, 3.91, 37.33], [3.27, 3.91, 37.33], [1.86, 7.07, 37.33], [4.67, 0.74, 37.33], [0.52, 1.88, 37.33], [0.4, 5.93, 37.33], [3.21, 1.88, 37.33], [3.33, 5.93, 37.33], [1.86, 3.8, 35.9], [4.67, 4.02, 35.9], [1.86, 1.92, 35.82], [4.67, 5.89, 35.82], [1.86, 0.04, 35.73], [4.67, 7.77, 35.73], [3.27, 7.88, 34.3], [0.46, 7.88, 34.3], [4.67, 3.1, 34.3], [1.86, 4.72, 34.3], [3.33, 5.85, 34.3], [3.21, 1.96, 34.3], [0.4, 5.85, 34.3], [0.52, 1.96, 34.3], [4.67, 7.77, 32.87], [1.86, 0.04, 32.87], [4.67, 5.89, 32.78], [1.86, 1.92, 32.78], [4.67, 4.02, 32.7], [1.86, 3.8, 32.69], [0.45, 3.91, 31.27], [3.27, 3.91, 31.26], [1.86, 6.97, 31.33], [4.68, 0.8, 31.29], [0.54, 1.91, 31.28], [0.36, 5.91, 31.28], [3.19, 1.9, 31.28], [3.37, 5.91, 31.27], [1.85, 3.78, 29.82], [4.67, 3.94, 29.81], [1.85, 1.92, 29.81], [4.68, 5.87, 29.7], [1.86, 0.05, 29.78], [4.72, 7.83, 29.67], [3.25, 7.87, 28.41], [0.58, 7.78, 28.3], [4.65, 3.08, 28.19], [1.85, 4.82, 28.27], [3.29, 5.93, 28.37], [3.2, 1.93, 28.22], [0.39, 5.88, 28.34], [0.46, 1.87, 28.13], [2.0, 0.05, 26.89], [1.83, 1.92, 26.8], [1.88, 3.8, 26.67]], "relaxed_positions_A": [[4.29, 4.2, 6.52], [3.06, 6.09, 7.01], [0.01, 4.0, 8.54], [2.81, 3.97, 8.48], [1.39, 6.02, 8.63], [1.41, 2.01, 8.47], [4.22, 0.0, 10.51], [2.75, 1.96, 10.49], [2.86, 5.93, 10.56], [4.2, 3.93, 10.5], [0.0, 0.0, 12.5], [2.81, 0.0, 12.5], [1.4, 2.0, 12.5], [1.4, 5.95, 12.5], [4.22, 3.97, 14.48], [2.81, 5.96, 14.49], [2.81, 1.99, 14.49], [4.22, 0.0, 14.5], [0.0, 3.97, 16.48], [2.81, 3.97, 16.48], [1.4, 5.97, 16.48], [1.4, 1.98, 16.48], [4.22, 0.0, 18.45], [2.81, 1.99, 18.46], [2.81, 5.96, 18.46], [4.22, 3.97, 18.47], [0.0, 0.0, 20.45], [2.81, 0.0, 20.45], [1.4, 2.0, 20.45], [1.4, 5.95, 20.45], [4.07, 3.89, 22.42], [2.84, 5.91, 22.39], [2.76, 1.93, 22.47], [4.23, 7.92, 22.45], [5.6, 3.97, 24.16], [2.72, 4.04, 24.63], [1.34, 6.01, 24.2], [1.27, 1.96, 24.32], [2.82, 6.4, 26.02], [4.58, 4.64, 26.19], [4.68, 7.76, 51.13], [4.67, 6.03, 50.88], [4.67, 4.25, 51.0], [0.36, 3.8, 49.54], [3.36, 3.8, 49.55], [1.86, 6.84, 49.15], [4.67, 0.82, 49.58], [0.53, 1.88, 49.46], [0.42, 5.86, 49.48], [3.2, 1.88, 49.46], [3.3, 5.87, 49.48], [1.86, 3.87, 48.15], [4.67, 4.0, 48.03], [1.86, 1.93, 48.12], [4.67, 5.86, 47.92], [1.86, 0.03, 47.83], [4.67, 7.75, 47.95], [3.29, 7.92, 46.47], [0.44, 7.92, 46.47], [4.67, 3.01, 46.46], [1.86, 4.73, 46.49], [3.33, 5.87, 46.47], [3.16, 1.97, 46.48], [0.39, 5.87, 46.47], [0.56, 1.97, 46.48], [4.67, 7.78, 45.05], [1.86, 0.05, 45.05], [4.67, 5.9, 44.97], [1.86, 1.93, 44.97], [4.67, 4.02, 44.88], [1.86, 3.8, 44.88], [0.46, 3.91, 43.45], [3.27, 3.91, 43.45], [1.86, 7.08, 43.45], [4.67, 0.75, 43.45], [0.52, 1.89, 43.45], [0.4, 5.94, 43.45], [3.21, 1.89, 43.45], [3.33, 5.94, 43.45], [1.86, 3.8, 42.02], [4.67, 4.02, 42.02], [1.86, 1.93, 41.93], [4.67, 5.9, 41.93], [1.86, 0.05, 41.85], [4.67, 7.78, 41.85], [3.27, 7.89, 40.42], [0.46, 7.89, 40.42], [4.67, 3.1, 40.42], [1.86, 4.72, 40.42], [3.33, 5.86, 40.42], [3.21, 1.96, 40.42], [0.4, 5.86, 40.42], [0.52, 1.97, 40.42], [4.67, 7.78, 38.99], [1.86, 0.05, 38.99], [4.67, 5.9, 38.9], [1.86, 1.93, 38.9], [4.67, 4.02, 38.81], [1.86, 3.8, 38.81], [0.46, 3.91, 37.38], [3.27, 3.91, 37.38], [1.86, 7.08, 37.38], [4.67, 0.75, 37.38], [0.52, 1.89, 37.38], [0.4, 5.94, 37.38], [3.21, 1.89, 37.38], [3.33, 5.94, 37.38], [1.86, 3.8, 35.95], [4.67, 4.02, 35.96], [1.86, 1.93, 35.87], [4.67, 5.9, 35.87], [1.86, 0.05, 35.78], [4.67, 7.78, 35.78], [3.27, 7.89, 34.35], [0.46, 7.89, 34.35], [4.67, 3.1, 34.35], [1.86, 4.72, 34.35], [3.33, 5.86, 34.35], [3.21, 1.96, 34.35], [0.4, 5.86, 34.35], [0.52, 1.97, 34.35], [4.67, 7.78, 32.92], [1.86, 0.05, 32.92], [4.67, 5.9, 32.83], [1.86, 1.93, 32.83], [4.67, 4.02, 32.75], [1.86, 3.8, 32.75], [0.46, 3.92, 31.29], [3.27, 3.92, 31.28], [1.87, 6.96, 31.36], [4.68, 0.82, 31.33], [0.53, 1.93, 31.3], [0.37, 5.9, 31.32], [3.2, 1.92, 31.29], [3.36, 5.9, 31.32], [1.85, 3.86, 29.83], [4.68, 3.92, 29.84], [1.86, 1.96, 29.81], [4.68, 5.88, 29.71], [1.87, 0.02, 29.78], [4.72, 7.87, 29.7], [3.28, 7.89, 28.4], [0.55, 7.82, 28.32], [4.65, 3.07, 28.22], [1.85, 4.83, 28.21], [3.26, 5.95, 28.45], [3.21, 1.93, 28.23], [0.42, 5.92, 28.37], [0.47, 1.88, 28.15], [2.03, -0.02, 26.88], [1.83, 1.88, 26.78], [1.89, 3.77, 26.62]], "largest_force_eV_per_A": 0.039}, "notes_on_the_results": {"warnings": ["Cu₃TaSe₄'s bare levels, and so the dipole, are those of its partly filled plane, and may be far from a real surface's. So may the line-up, where the crystals hardly bond.", "In the slab of NiFe₂O₄, the elements' potentials have shifted from the bulk's by amounts that differ by 0.28 eV, and their mean places its edges.", "NiFe₂O₄'s bare levels, and so the dipole, are those of its partly filled plane, and may be far from a real surface's. So may the line-up, where the crystals hardly bond."]}, "run_times": ["structure search with the learned potential PET-MAD and D3 (152 atoms): 334 s on 16 vCPUs (Intel Xeon).", "r²SCAN+rVV10 potentials and edges of a bulk crystal in our DFT code, 2 runs (8 to 14 atoms): 5 to 14 s each on 16 vCPUs (AMD EPYC).", "HSE06 band edges of a bulk crystal in our DFT code, 2 runs (8 to 14 atoms): 12 to 34 s each on 16 vCPUs (AMD EPYC).", "r²SCAN+rVV10 relaxation of a slab in our DFT code, 3 runs (40 to 152 atoms): 69 to 2,574 s each on 16 vCPUs (Intel Xeon).", "r²SCAN+rVV10 single point of a slab in our DFT code (152 atoms): 456 s on 60 vCPUs (Intel Xeon).", "r²SCAN+rVV10 single point of a slab in our DFT code, 2 runs (40 to 112 atoms): 42 to 260 s each on 16 vCPUs (AMD EPYC, Intel Xeon)."]}